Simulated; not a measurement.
{"film": "amorphous InGaZnO₄", "defect": "one added Cl", "series": "Added Cl atoms in amorphous InGaZnO₄, from site to site", "method": "Plane-wave PAW DFT in our DFT code, at the one k-point (¼, ¼, ¼) and at the film's own fixed lattice. r²SCAN found the structures, with the middle of a smooth cutoff at 330 eV in the searches and then at 540 eV. HSE06, DD-PBE0 and HISS are single points at those structures, at 510 eV. DD-PBE0 has 1/ε∞ = 0.276 of exact exchange, by the film's calculated ε∞, and HISS is a double range-separated hybrid. An even number of electrons was relaxed without spin, and then tested for a lower magnetic state in r²SCAN, but not in the hybrids. \"HSE06, relaxed\" is no single point, but has each structure converged again in HSE06. At each charge DFT relaxed starting structures about the site. Where a first round of those gave a form of the wanted sort, with an even number of electrons, a learned potential proposed more. The lowest form of that sort was taken, which needn't be the lowest in the cell. Where hops were searched, it then settled, step by step, into any lower minimum that it reaches with its charge kept, either over less than 0.2 eV or, if that minimum is no hop away, by a way no higher than its lowest hop. The film wasn't annealed about it. Only the ion Cl⁻ was searched, between the film's atoms or in the place of an O that it pushes out. The first starts lay within about 3.5 Å of the chosen O, and were followed wherever they relaxed to. A hop moves the defect by over 1.5 Å, or changes which anions are bonded to each other. It keeps its charge all the way, and in r²SCAN has a barrier back of at least 0.15 eV. Ways on which the charge leaves for a band weren't aimed at, and don't count. A move of under 2.5 Å counts only if the ion both loses a metal and gains one. Changing places with an O was hardly searched. A hop may only cross the void that it's in, and leaving that can take several times as much, so the lowest doesn't show how mobile it is. A hop's barrier is r²SCAN's highest saddle over the start, with no zero-point energy or correction for images. Where it has several, those within 0.1 eV of that one were tested too, and some lower ones, as where its prefactor is large. Its rate adds the waiting time over any of them that lengthens the wait by a quarter or more in some method. An untested one may still be the slowest. A rate is along that one way, and counts no time in any minimum but the start. A hop's end may fall further. A single hop may be undone, so these aren't the activation energies of diffusion. Climbing-image nudged elastic bands (NEBs) ran towards the likeliest neighbouring minima. A saddle was sought at each hump, and any that converged was relaxed down both sides, until saddles, or NEBs with no hump, joined the two ends, or a few rounds had run. The lowest hops found are given, with each sort of end in turn. Rates are from harmonic transition-state theory with quantum modes and no thermal expansion, times Skodje and Truhlar's tunnelling factor for a parabolic barrier. A prefactor is one saddle's rate divided by exp(−barrier/kT), so it includes the zero-point energy, which the barrier leaves out. Every method's rate has r²SCAN's prefactor, in which any other mode within 15 cm⁻¹ of zero counts as 15. The modes are the whole cell's, at the lower cutoff. Structures and charges are r²SCAN's. A way that was still unjoined after a few rounds of NEBs was dropped, unless those put it under every joined hop, in which case more were run. In, Ga and Zn count as bonded to O, F or N within 2.65, 2.35 and 2.5 Å, and to Cl within 0.35 more. Two anions are bonded within 2.1 Å, or 2.3 with Cl. A metal's count of O leaves out an added O₂. Its bond to O is broken or made if it passes that length by 0.15 Å on both sides.", "film's_making": "The film is modelled by 8 cubic, periodic and stoichiometric cells of 168 atoms, with no surface and no hydrogen of their own. A learned potential cooled each from a melt, at 10 K/ps from 1,900 to 700 K, at no pressure. r²SCAN relaxed the cells to zero pressure, though a cube keeps a shear stress of about 1 GPa, and aged them: it put a vacancy (neutral, and +2) or a proton at each O, or a hydride beside each metal atom, relaxed, undid that and relaxed again, and kept any form that was over 0.04 eV lower with no O–O or metal–metal bond. A wider search can still find lower ones. A sputtered or ALD film isn't made so, and its structure may differ.", "known_errors": "At 14 sites of seven such defects in two compositions, r²SCAN's search was repeated with about twice the starts and paths. Two, of F and Cl in an O's place, found lower starts and hadn't ended. Of the others' 14 lowest barriers, eight stayed within 0.05 eV, and six fell, by 3 to 23%, so a lower hop is often missed. Converged again in cells four times as large, in r²SCAN at the lower cutoff, 13 barriers moved by 0.06 eV (root mean square; 4% of their mean), and one of them by about 20%. Another, which moves 26 atoms, didn't converge there. At the same structures, 94 r²SCAN barriers, none of them O₂'s, differed in VASP by 0.05 eV (root mean square; 4% of their mean), and the oxide ion's by 9%. Against the RPA at the same structures, 131 barriers of F, Cl, N₂ and the oxide ion differed by 8% in r²SCAN, 4% in HSE06, 5% in DD-PBE0 and 14% in HISS (root mean squares, over their mean of 1.3 eV). These defects' prefactors weren't tested, and nor was the harmonic approximation.", "lab_check": "We know of no measured barrier or rate that is surely this defect's, so these values are unchecked.", "cell": {"atoms": "In24 Ga24 Zn24 O96", "side_Å": 12.75, "film's_density_g/cm³": 5.84}, "site": "cell 6, site 132, an O that was chosen at random, apart from its cell's others", "charges": [{"charge": "−1", "start": {"it_is": "a chloride ion", "its_anions": [{"atom": "Cl", "its_metals_(and_how_many_O_each_has)": "Zn at 2.39 Å (4 O), Ga at 2.57 Å (5 O), In at 2.57 Å (5 O)", "Bader_charge_e": -0.69}]}, "search": "42 relaxations at neighbouring places, 28 NEBs and 30 saddles, some of which may be the same", "hops": [{"hop": "Cl moves to another place", "its_move_Å": 2.93, "its_metals": {"kept": "In", "lost": "GaZn", "gained": "In2Zn"}, "saddles_on_the_way": 1, "film's_change": {"furthest_move": "Cl by 2.93 Å", "move_over_0.5_Å": "1 Cl, 4 O and 1 Zn", "bonds_broken": "1 In–O and 2 Zn–O", "bonds_made": "4 Zn–O"}, "saddle": {"its_unstable_mode_moves_most": "Cl", "its_anions": [{"atom": "Cl", "its_metals_(and_how_many_O_each_has)": "In at 2.55 Å (5 O)", "Bader_charge_e": -0.71}], "atoms_within_3.5_Å_of_the_moving_Cl_xyz": "Cl 0.00 0.00 0.00; In -1.88 0.73 -1.56; O 1.60 2.08 0.74; O -0.86 -2.55 0.79; Ga -0.45 -2.57 -1.17; O 1.38 -2.32 -1.07; Ga 1.55 1.02 2.26; Zn -0.12 2.94 0.24; O -0.71 2.50 -1.49; O -2.96 0.56 0.43; Zn 2.37 -1.94 0.53; O -2.13 -1.69 -1.51; In -2.67 -1.46 0.68; O 2.97 -0.32 1.63; In -2.11 1.41 2.29", "imaginary_wavenumber_cm⁻¹": 82}, "end": {"it_is": "a chloride ion", "its_anions": [{"atom": "Cl", "its_metals_(and_how_many_O_each_has)": "In at 2.57 Å (5 O), Zn at 2.58 Å (4 O), In at 2.63 Å (5 O), In at 2.71 Å (6 O)", "Bader_charge_e": -0.65}]}, "end_over_the_start_eV": {"r²SCAN": 0.14, "HSE06": 0.05, "DD-PBE0": 0.03, "HISS": -0.06, "HSE06, relaxed": 0.06}, "barrier_eV": {"r²SCAN": 0.75, "HSE06": 0.71, "DD-PBE0": 0.7, "HISS": 0.7, "HSE06, relaxed": 0.72}, "barrier's_range_across_methods": {"eV": 0.04, "percent_of_their_mean": 6}, "zero-point_change_eV": 0.02, "rates": {"100 °C": {"prefactor_THz": 0.62, "log10_of_the_rate_per_second": {"r²SCAN": 1.7, "HSE06": 2.2, "DD-PBE0": 2.3, "HISS": 2.3, "HSE06, relaxed": 2.0}, "range_in_decades": 0.6}, "250 °C": {"prefactor_THz": 0.69, "log10_of_the_rate_per_second": {"r²SCAN": 4.6, "HSE06": 5.0, "DD-PBE0": 5.1, "HISS": 5.1, "HSE06, relaxed": 4.9}, "range_in_decades": 0.4}, "400 °C": {"prefactor_THz": 0.73, "log10_of_the_rate_per_second": {"r²SCAN": 6.3, "HSE06": 6.5, "DD-PBE0": 6.6, "HISS": 6.6, "HSE06, relaxed": 6.5}, "range_in_decades": 0.3}}}, {"hop": "Cl moves to another place", "its_move_Å": 2.04, "its_metals": {"kept": "Zn", "lost": "InGa", "gained": "InGa"}, "saddles_on_the_way": 2, "at_the_highest": "a rearrangement on the way", "film's_change": {"furthest_move": "Cl by 2.04 Å", "move_over_0.5_Å": "1 Cl, 7 O, 2 Zn, 1 Ga and 1 In", "bonds_broken": "2 In–O, 1 Ga–O and 4 Zn–O", "bonds_made": "2 In–O, 1 Ga–O and 3 Zn–O"}, "saddle": {"its_unstable_mode_moves_most": "O", "its_anions": [{"atom": "Cl", "its_metals_(and_how_many_O_each_has)": "Ga at 2.45 Å (5 O), Zn at 2.56 Å (4 O), In at 2.70 Å (6 O), In at 2.84 Å (5 O)", "Bader_charge_e": -0.67}], "moving_O's_metals": "Ga at 1.93 Å (6 O), Ga at 1.94 Å (5 O), Ga at 2.31 Å (5 O), In at 2.64 Å (6 O)", "atoms_within_3.5_Å_of_the_moving_O_xyz": "O 0.00 0.00 0.00; Ga 1.05 0.68 -1.47; Ga -1.41 -1.08 0.76; Ga 1.81 -1.28 0.63; O 0.52 -1.46 1.98; In -0.21 2.58 0.53; O 1.80 2.00 -0.19; O 0.30 -0.68 -2.64; O 2.52 -0.66 -1.05; O -0.40 2.15 -1.77; O -1.10 -2.65 -0.32; Cl -1.97 1.03 1.86; Zn 0.17 0.21 2.99; Zn -1.05 -1.97 -2.20; O 0.86 2.02 2.39; Zn 2.61 1.41 1.52; O -3.29 -0.82 -0.03", "imaginary_wavenumber_cm⁻¹": 120}, "end": {"it_is": "a chloride ion", "its_anions": [{"atom": "Cl", "its_metals_(and_how_many_O_each_has)": "Ga at 2.27 Å (4 O), In at 2.65 Å (5 O), Zn at 2.79 Å (4 O)", "Bader_charge_e": -0.63}]}, "end_over_the_start_eV": {"r²SCAN": 0.38, "HSE06": 0.36, "DD-PBE0": 0.37, "HISS": 0.41, "HSE06, relaxed": 0.35}, "barrier_eV": {"r²SCAN": 0.75, "HSE06": 0.79, "DD-PBE0": 0.82, "HISS": 0.94, "HSE06, relaxed": 0.79}, "barrier's_range_across_methods": {"eV": 0.19, "percent_of_their_mean": 23}, "zero-point_change_eV": 0.0, "rates": {"100 °C": {"prefactor_THz": 0.46, "log10_of_the_rate_per_second": {"r²SCAN": 1.5, "HSE06": 1.0, "DD-PBE0": 0.6, "HISS": -1.0, "HSE06, relaxed": 1.0}, "range_in_decades": 2.5}, "250 °C": {"prefactor_THz": 0.43, "log10_of_the_rate_per_second": {"r²SCAN": 4.4, "HSE06": 4.0, "DD-PBE0": 3.8, "HISS": 2.6, "HSE06, relaxed": 4.0}, "range_in_decades": 1.8}, "400 °C": {"prefactor_THz": 0.42, "log10_of_the_rate_per_second": {"r²SCAN": 6.0, "HSE06": 5.7, "DD-PBE0": 5.5, "HISS": 4.6, "HSE06, relaxed": 5.7}, "range_in_decades": 1.4}}}], "barriers_of_the_other_hops_that_were_found,_in_r²SCAN_at_the_lower_cutoff_eV": [1.1, 1.12, 2.13, 2.35], "notes": ["While its hops were searched, it settled 0.19 eV under the first search's lowest form, in r²SCAN, and they start from there.", "r²SCAN's search also met a minimum 0.49 eV under the start, with the defect 6.7 Å away and 7 of the atoms moved by over 0.5 Å."]}], "note_on_the_runs": "A run of rough relaxations has up to four, with the time of all and the steps of the longest.", "run_times": ["rough r²SCAN relaxations of a search, in our DFT code, 12 runs (169 atoms): 158 to 1,642 s each on 4 vCPUs (AMD EPYC, Intel Xeon).", "rough r²SCAN bands, with their saddles and descents, in our DFT code, 28 runs (169 atoms): 178 to 9,296 s each on 4 vCPUs (AMD EPYC, Intel Xeon).", "r²SCAN saddle search and single point, in our DFT code, 2 runs (169 atoms): 645 to 674 s each on 8 vCPUs (Intel Xeon).", "single points in HSE06, DD-PBE0, HISS, with the search for lower states, in our DFT code, 4 runs (169 atoms): 39 to 48 s each on one H100.", "HSE06 saddle search and single point, in our DFT code, 2 runs (169 atoms): 32 to 35 s each on one H100.", "r²SCAN relaxation and single point, in our DFT code, 2 runs (169 atoms): 300 to 586 s each on 8 vCPUs (Intel Xeon).", "HSE06 relaxation and single point, in our DFT code, 2 runs (169 atoms): 32 to 44 s each on one H100.", "the whole cell's rough r²SCAN force constants, by finite differences, in our DFT code, 3 runs (169 atoms): 191 to 266 s each on one H100."]}